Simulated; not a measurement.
{"series": "Thermal ALD on HfSi(210) from Hf(CH3)2Cp2", "what_changes": "the co-reactant", "about": "These values are gathered from the members' own records, and the series may have further members that aren't given here. A pair of members is compared in the methods that have both. The methods disagree on it if two put it in opposite orders, each by more than any stated margin, and it's otherwise too close to tell if one is within that margin. Signs are counted likewise. A percentage is null where the mean size is within the margin. Agreement between methods doesn't show that they're right.", "quantities": [{"quantity": "the lowest temperature at which the film grows, limited or not, in K", "methods_and_checks": ["Our own mean-field simulations of thermal ALD on one face of the film, every 25 °C from 50 to 650 °C, with rate constants from plane-wave DFT: rev-vdW-DF2's structures and vibrations, and each functional's single points. Doses are 10 Pa of the precursor for 2 s and 100 Pa of each co-reactant for 10 s. optB88-vdW is close kin to rev-vdW-DF2, and RPBE has no dispersion, which can give a molecule a false barrier to landing. The model has only the film's own surface and buries free carbon only where a quantity says so, so it can miss the decomposition that ends a real window. It assumes that by-products never return, so that an uphill cycle can run, that a dose of Si or B limits itself, and that just one layer of a compound film can react in a cycle, and mixes freely. It also assumes that H and a co-reactant's own species don't crowd the precursor's, though in DFT's layers they do. Many windows rest on that, so a note gives rev-vdW-DF2's value with shared crowding where it differs. Each cycle has its own list of steps, whose choice can change a carbon-bearing precursor's growth hundreds of times, and decide whether there is any. A full layer can jam, since a step's products need their whole size in it, which can give a false lack of growth. Growth can be very sensitive to those sizes: making one residue 7% smaller cut one cycle's a hundredfold, and giving fragments that differ only in H their own sizes, in place of one, moved some onsets by over 200 K, in several functionals alike. Growth counts as the film's where it's near its composition, the precursor doesn't go on depositing with its residues, and no one foreign solid stays favoured, with over one atom a nm² of its foreign elements on the face, through all the doses (in unlimited growth, the precursor's) of the last cycle, or of most of the last ones where they swing. One usually is after some dose, so a real film may be impure. Growth doesn't count as self-limited where a longer dose of the precursor, or of a co-reactant with Al or Zn, was found to raise the deposit steeply, to several layers. All four functionals put every checked deposition from a halide, a carbonyl or RuO4 too far uphill, by about half of its enthalpy's mean size, so a lack of growth, or etching, may be false even where they agree. This model missed our pass mark against published processes (70% of each outcome right, and temperatures within 50 K, better than guessing their median and 75% in order). So did an earlier version, whose cases guided its changes. It ran at its own doses, on flat faces, and is fitted to no case, but wasn't built blind to any. Growth counted, self-limited or not, at any temperature that the paper tried, unless one foreign solid stayed favoured. The figures are rev-vdW-DF2's. Its new cases are too few for a pass. Of 6 processes that grew the metal, it grew it in 3, but all of those are just old cases with one more dose. In 6 that grew an oxide or a nitride, it grew no metal, but nothing else either. For 7 precursors, its temperatures of decomposition were a mean 219 K from the published ones (42% of the absolute temperature; +162 K with its sign), or 120 K (23%; +40 K) if their carbon can become graphite, against 85 K for guessing their median. Many of the published ones are only upper bounds, and one is disputed. On the old cases, which are no test of the changes, it grew the metal in 19 of the 24 that did (RPBE in 4, and rev-vdW-DF2 in 2 if every adsorbate crowds every other), and wrongly in 3 of the 11 that didn't. It was off by 78 K (16%; +58 K) in 18 lowest reported temperatures of growth, against 47 K for guessing, and by 267 K (50%; +255 K) in 8 of decomposition, or 126 K (24%; +37 K) with graphite, against 86 K. Temperatures outside 50 to 650 °C count as those ends, and without graphite 9 of the 15 precursors didn't decompose below 650 °C. Most of the processes that grew the metal burn the ligands of Ru, Rh or Ir, and none confirms the model's growth from a chloride, or of a silicide or an aluminide. The model also missed our pass mark on published processes for Co, Cu, Ni, Pt, W and four nitrides, with no silicide or aluminide among them. They were listed beforehand, but the model was then changed after runs on closely related cycles, and a few weren't calculated. In rev-vdW-DF2 it grew the metal in 13 of 15 that did (7 if every adsorbate crowds every other, and 4 in RPBE), though two of those were only a Cu precursor's own decomposition. The count stayed at 13 until more of nitrogen's steps were added, which made it 14, but that came after these results had been seen, so the gain is no test. It grew the metal in just 2 of 12 more that had been set aside as poorer tests. It grew a conducting nitride in 2 of 10 that did, and only from 450 °C. Of 28 that gave an oxide, another nitride or nothing, it wrongly grew the conductor in 11 (4 with that crowding), and nothing in 14. With O₂ or O₃ as the only co-reactant, all 12 processes of Co, Cu, Ni and W really gave oxides, but it gave the metal in 7. It was off by a mean 122 K (23% of the absolute temperature; +89 K with its sign) in 11 lowest reported temperatures of growth, most of all on the nitrides, against 79 K for guessing their median. In 11 temperatures of decomposition, many only bounds and none on Cu or Ni, it was off by 264 K (51%; +264 K), or 135 K (26%; +84 K) with graphite, against 66 K. Those figures count as 650 °C the 2 that didn't grow below that, and the 7 that didn't decompose (1 with graphite)."], "members": [{"member": "Si2Cl6 and then H2", "note": "None up to 923 K in rev-vdW-DF2, r²SCAN+rVV10, optB88-vdW and RPBE. The cycles already deposit from 823 K in r²SCAN+rVV10 (solid HfC), and only the favouring of that solid keeps this from counting. How much of it would form wasn't calculated. The precursor's carbon has no sink in the model's main runs, so any that stays shuts the face, and limits the growth by assumption. A lack of deposition by the precursor alone, or a window's upper end, is therefore no sign that it's stable. In the other limit, if its carbon can also become graphite with no barrier, which may be too easy, the precursor alone first goes on depositing at 575 °C in rev-vdW-DF2. Only bare C atoms and chains become graphite, so any other fragments can jam the face, and delay that by over 100 K. "}, {"member": "Si2H6", "note": "None up to 923 K in rev-vdW-DF2, r²SCAN+rVV10, optB88-vdW and RPBE. The precursor's carbon has no sink in the model's main runs, so any that stays shuts the face, and limits the growth by assumption. A lack of deposition by the precursor alone, or a window's upper end, is therefore no sign that it's stable. In the other limit, if its carbon can also become graphite with no barrier, which may be too easy, the precursor alone first goes on depositing at 575 °C in rev-vdW-DF2. Only bare C atoms and chains become graphite, so any other fragments can jam the face, and delay that by over 100 K."}, {"member": "Si3H8", "note": "None up to 923 K in rev-vdW-DF2, r²SCAN+rVV10, optB88-vdW and RPBE. The precursor's carbon has no sink in the model's main runs, so any that stays shuts the face, and limits the growth by assumption. A lack of deposition by the precursor alone, or a window's upper end, is therefore no sign that it's stable. In the other limit, if its carbon can also become graphite with no barrier, which may be too easy, the precursor alone first goes on depositing at 575 °C in rev-vdW-DF2. Only bare C atoms and chains become graphite, so any other fragments can jam the face, and delay that by over 100 K."}, {"member": "SiCl4 and then H2", "note": "None up to 923 K in r²SCAN+rVV10 and RPBE. The cycles already deposit from 723 K in rev-vdW-DF2 (solid HfC), 823 K in r²SCAN+rVV10 (solid HfC) and 673 K in optB88-vdW (solid HfC), and only the favouring of that solid keeps this from counting. How much of it would form wasn't calculated. At 575 °C in rev-vdW-DF2; 525 to 575 °C in optB88-vdW the deposit's ratio of Si to Hf is over an eighth off 1, so some or all of it is another silicide or the metal, though it counts as HfSi. The precursor's carbon has no sink in the model's main runs, so any that stays shuts the face, and limits the growth by assumption. A lack of deposition by the precursor alone, or a window's upper end, is therefore no sign that it's stable. In the other limit, if its carbon can also become graphite with no barrier, which may be too easy, the precursor alone first goes on depositing at 575 °C in rev-vdW-DF2. Only bare C atoms and chains become graphite, so any other fragments can jam the face, and delay that by over 100 K. In rev-vdW-DF2 at 400 °C a dose converts or removes nearly all of the main solid in the one layer within reach, so with a deeper reach it might go on.", "rev-vdW-DF2": 848.0, "optB88-vdW": 798.0}, {"member": "SiH2Cl2", "note": "None up to 923 K in rev-vdW-DF2, r²SCAN+rVV10, optB88-vdW and RPBE. The precursor's carbon has no sink in the model's main runs, so any that stays shuts the face, and limits the growth by assumption. A lack of deposition by the precursor alone, or a window's upper end, is therefore no sign that it's stable. In the other limit, if its carbon can also become graphite with no barrier, which may be too easy, the precursor alone first goes on depositing at 575 °C in rev-vdW-DF2. Only bare C atoms and chains become graphite, so any other fragments can jam the face, and delay that by over 100 K."}, {"member": "SiH2I2", "note": "None up to 923 K in rev-vdW-DF2, r²SCAN+rVV10, optB88-vdW and RPBE. The precursor's carbon has no sink in the model's main runs, so any that stays shuts the face, and limits the growth by assumption. A lack of deposition by the precursor alone, or a window's upper end, is therefore no sign that it's stable. In the other limit, if its carbon can also become graphite with no barrier, which may be too easy, the precursor alone first goes on depositing at 575 °C in rev-vdW-DF2. Only bare C atoms and chains become graphite, so any other fragments can jam the face, and delay that by over 100 K."}, {"member": "SiH3CH3", "note": "None up to 923 K in rev-vdW-DF2, r²SCAN+rVV10, optB88-vdW and RPBE. The precursor's carbon has no sink in the model's main runs, so any that stays shuts the face, and limits the growth by assumption. A lack of deposition by the precursor alone, or a window's upper end, is therefore no sign that it's stable. In the other limit, if its carbon can also become graphite with no barrier, which may be too easy, the precursor alone first goes on depositing at 575 °C in rev-vdW-DF2. Only bare C atoms and chains become graphite, so any other fragments can jam the face, and delay that by over 100 K."}, {"member": "SiH3Cl", "note": "None up to 923 K in rev-vdW-DF2, r²SCAN+rVV10, optB88-vdW and RPBE. The precursor's carbon has no sink in the model's main runs, so any that stays shuts the face, and limits the growth by assumption. A lack of deposition by the precursor alone, or a window's upper end, is therefore no sign that it's stable. In the other limit, if its carbon can also become graphite with no barrier, which may be too easy, the precursor alone first goes on depositing at 575 °C in rev-vdW-DF2. Only bare C atoms and chains become graphite, so any other fragments can jam the face, and delay that by over 100 K."}, {"member": "SiH3N(CH3)2", "note": "None up to 923 K in rev-vdW-DF2, r²SCAN+rVV10, optB88-vdW and RPBE. The precursor's carbon has no sink in the model's main runs, so any that stays shuts the face, and limits the growth by assumption. A lack of deposition by the precursor alone, or a window's upper end, is therefore no sign that it's stable. In the other limit, if its carbon can also become graphite with no barrier, which may be too easy, the precursor alone first goes on depositing at 575 °C in rev-vdW-DF2. Only bare C atoms and chains become graphite, so any other fragments can jam the face, and delay that by over 100 K."}, {"member": "SiH4", "note": "None up to 923 K in rev-vdW-DF2, r²SCAN+rVV10, optB88-vdW and RPBE. The precursor's carbon has no sink in the model's main runs, so any that stays shuts the face, and limits the growth by assumption. A lack of deposition by the precursor alone, or a window's upper end, is therefore no sign that it's stable. In the other limit, if its carbon can also become graphite with no barrier, which may be too easy, the precursor alone first goes on depositing at 575 °C in rev-vdW-DF2. Only bare C atoms and chains become graphite, so any other fragments can jam the face, and delay that by over 100 K."}, {"member": "SiH4 and then H2", "note": "None up to 923 K in rev-vdW-DF2, r²SCAN+rVV10, optB88-vdW and RPBE. The precursor's carbon has no sink in the model's main runs, so any that stays shuts the face, and limits the growth by assumption. A lack of deposition by the precursor alone, or a window's upper end, is therefore no sign that it's stable. In the other limit, if its carbon can also become graphite with no barrier, which may be too easy, the precursor alone first goes on depositing at 575 °C in rev-vdW-DF2. Only bare C atoms and chains become graphite, so any other fragments can jam the face, and delay that by over 100 K."}, {"member": "SiHCl3 and then H2", "note": "None up to 923 K in r²SCAN+rVV10 and RPBE. The cycles already deposit from 723 K in rev-vdW-DF2 (solid HfC), 823 K in r²SCAN+rVV10 (solid HfC) and 673 K in optB88-vdW (solid HfC), and only the favouring of that solid keeps this from counting. How much of it would form wasn't calculated. At 575 to 600 °C in rev-vdW-DF2; 500 °C in optB88-vdW the deposit's ratio of Si to Hf is over an eighth off 1, so some or all of it is another silicide or the metal, though it counts as HfSi. The precursor's carbon has no sink in the model's main runs, so any that stays shuts the face, and limits the growth by assumption. A lack of deposition by the precursor alone, or a window's upper end, is therefore no sign that it's stable. In the other limit, if its carbon can also become graphite with no barrier, which may be too easy, the precursor alone first goes on depositing at 575 °C in rev-vdW-DF2. Only bare C atoms and chains become graphite, so any other fragments can jam the face, and delay that by over 100 K. ", "rev-vdW-DF2": 848.0, "optB88-vdW": 773.0}], "agreement": {"margin": 25.0, "optB88-vdW against rev-vdW-DF2": {"on_each_member's_sign": {"agree": 2, "disagree": 0}, "on_each_pair's_order": {"agree": 0, "disagree": 0, "too_close_to_tell": 1}, "mean_difference": -62.5, "mean_absolute_difference_as_percent_of_the_mean_size": 7.4, "mean_absolute_difference_in_changes_between_members_as_percent_of_their_mean_size": null}}}, {"quantity": "the width of the film's window of self-limited growth up to 400 °C, in K (25 for each temperature in it)", "methods_and_checks": ["Our own mean-field simulations of thermal ALD on one face of the film, every 25 °C from 50 to 650 °C, with rate constants from plane-wave DFT: rev-vdW-DF2's structures and vibrations, and each functional's single points. Doses are 10 Pa of the precursor for 2 s and 100 Pa of each co-reactant for 10 s. optB88-vdW is close kin to rev-vdW-DF2, and RPBE has no dispersion, which can give a molecule a false barrier to landing. The model has only the film's own surface and buries free carbon only where a quantity says so, so it can miss the decomposition that ends a real window. It assumes that by-products never return, so that an uphill cycle can run, that a dose of Si or B limits itself, and that just one layer of a compound film can react in a cycle, and mixes freely. It also assumes that H and a co-reactant's own species don't crowd the precursor's, though in DFT's layers they do. Many windows rest on that, so a note gives rev-vdW-DF2's value with shared crowding where it differs. Each cycle has its own list of steps, whose choice can change a carbon-bearing precursor's growth hundreds of times, and decide whether there is any. A full layer can jam, since a step's products need their whole size in it, which can give a false lack of growth. Growth can be very sensitive to those sizes: making one residue 7% smaller cut one cycle's a hundredfold, and giving fragments that differ only in H their own sizes, in place of one, moved some onsets by over 200 K, in several functionals alike. Growth counts as the film's where it's near its composition, the precursor doesn't go on depositing with its residues, and no one foreign solid stays favoured, with over one atom a nm² of its foreign elements on the face, through all the doses (in unlimited growth, the precursor's) of the last cycle, or of most of the last ones where they swing. One usually is after some dose, so a real film may be impure. Growth doesn't count as self-limited where a longer dose of the precursor, or of a co-reactant with Al or Zn, was found to raise the deposit steeply, to several layers. All four functionals put every checked deposition from a halide, a carbonyl or RuO4 too far uphill, by about half of its enthalpy's mean size, so a lack of growth, or etching, may be false even where they agree. This model missed our pass mark against published processes (70% of each outcome right, and temperatures within 50 K, better than guessing their median and 75% in order). So did an earlier version, whose cases guided its changes. It ran at its own doses, on flat faces, and is fitted to no case, but wasn't built blind to any. Growth counted, self-limited or not, at any temperature that the paper tried, unless one foreign solid stayed favoured. The figures are rev-vdW-DF2's. Its new cases are too few for a pass. Of 6 processes that grew the metal, it grew it in 3, but all of those are just old cases with one more dose. In 6 that grew an oxide or a nitride, it grew no metal, but nothing else either. For 7 precursors, its temperatures of decomposition were a mean 219 K from the published ones (42% of the absolute temperature; +162 K with its sign), or 120 K (23%; +40 K) if their carbon can become graphite, against 85 K for guessing their median. Many of the published ones are only upper bounds, and one is disputed. On the old cases, which are no test of the changes, it grew the metal in 19 of the 24 that did (RPBE in 4, and rev-vdW-DF2 in 2 if every adsorbate crowds every other), and wrongly in 3 of the 11 that didn't. It was off by 78 K (16%; +58 K) in 18 lowest reported temperatures of growth, against 47 K for guessing, and by 267 K (50%; +255 K) in 8 of decomposition, or 126 K (24%; +37 K) with graphite, against 86 K. Temperatures outside 50 to 650 °C count as those ends, and without graphite 9 of the 15 precursors didn't decompose below 650 °C. Most of the processes that grew the metal burn the ligands of Ru, Rh or Ir, and none confirms the model's growth from a chloride, or of a silicide or an aluminide. The model also missed our pass mark on published processes for Co, Cu, Ni, Pt, W and four nitrides, with no silicide or aluminide among them. They were listed beforehand, but the model was then changed after runs on closely related cycles, and a few weren't calculated. In rev-vdW-DF2 it grew the metal in 13 of 15 that did (7 if every adsorbate crowds every other, and 4 in RPBE), though two of those were only a Cu precursor's own decomposition. The count stayed at 13 until more of nitrogen's steps were added, which made it 14, but that came after these results had been seen, so the gain is no test. It grew the metal in just 2 of 12 more that had been set aside as poorer tests. It grew a conducting nitride in 2 of 10 that did, and only from 450 °C. Of 28 that gave an oxide, another nitride or nothing, it wrongly grew the conductor in 11 (4 with that crowding), and nothing in 14. With O₂ or O₃ as the only co-reactant, all 12 processes of Co, Cu, Ni and W really gave oxides, but it gave the metal in 7. It was off by a mean 122 K (23% of the absolute temperature; +89 K with its sign) in 11 lowest reported temperatures of growth, most of all on the nitrides, against 79 K for guessing their median. In 11 temperatures of decomposition, many only bounds and none on Cu or Ni, it was off by 264 K (51%; +264 K), or 135 K (26%; +84 K) with graphite, against 66 K. Those figures count as 650 °C the 2 that didn't grow below that, and the 7 that didn't decompose (1 with graphite)."], "members": [{"member": "Si2Cl6 and then H2", "note": "The precursor's carbon has no sink in the model's main runs, so any that stays shuts the face, and limits the growth by assumption. A lack of deposition by the precursor alone, or a window's upper end, is therefore no sign that it's stable. In the other limit, if its carbon can also become graphite with no barrier, which may be too easy, the precursor alone first goes on depositing at 575 °C in rev-vdW-DF2. Only bare C atoms and chains become graphite, so any other fragments can jam the face, and delay that by over 100 K. ", "rev-vdW-DF2": 0.0, "r²SCAN+rVV10": 0.0, "optB88-vdW": 0.0, "RPBE": 0.0}, {"member": "Si2H6", "note": "The precursor's carbon has no sink in the model's main runs, so any that stays shuts the face, and limits the growth by assumption. A lack of deposition by the precursor alone, or a window's upper end, is therefore no sign that it's stable. In the other limit, if its carbon can also become graphite with no barrier, which may be too easy, the precursor alone first goes on depositing at 575 °C in rev-vdW-DF2. Only bare C atoms and chains become graphite, so any other fragments can jam the face, and delay that by over 100 K.", "rev-vdW-DF2": 0.0, "r²SCAN+rVV10": 0.0, "optB88-vdW": 0.0, "RPBE": 0.0}, {"member": "Si3H8", "note": "The precursor's carbon has no sink in the model's main runs, so any that stays shuts the face, and limits the growth by assumption. A lack of deposition by the precursor alone, or a window's upper end, is therefore no sign that it's stable. In the other limit, if its carbon can also become graphite with no barrier, which may be too easy, the precursor alone first goes on depositing at 575 °C in rev-vdW-DF2. Only bare C atoms and chains become graphite, so any other fragments can jam the face, and delay that by over 100 K.", "rev-vdW-DF2": 0.0, "r²SCAN+rVV10": 0.0, "optB88-vdW": 0.0, "RPBE": 0.0}, {"member": "SiCl4 and then H2", "note": "At 575 °C in rev-vdW-DF2; 525 to 575 °C in optB88-vdW the deposit's ratio of Si to Hf is over an eighth off 1, so some or all of it is another silicide or the metal, though it counts as HfSi. The precursor's carbon has no sink in the model's main runs, so any that stays shuts the face, and limits the growth by assumption. A lack of deposition by the precursor alone, or a window's upper end, is therefore no sign that it's stable. In the other limit, if its carbon can also become graphite with no barrier, which may be too easy, the precursor alone first goes on depositing at 575 °C in rev-vdW-DF2. Only bare C atoms and chains become graphite, so any other fragments can jam the face, and delay that by over 100 K. In rev-vdW-DF2 at 400 °C a dose converts or removes nearly all of the main solid in the one layer within reach, so with a deeper reach it might go on.", "rev-vdW-DF2": 0.0, "r²SCAN+rVV10": 0.0, "optB88-vdW": 0.0, "RPBE": 0.0}, {"member": "SiH2Cl2", "note": "The precursor's carbon has no sink in the model's main runs, so any that stays shuts the face, and limits the growth by assumption. A lack of deposition by the precursor alone, or a window's upper end, is therefore no sign that it's stable. In the other limit, if its carbon can also become graphite with no barrier, which may be too easy, the precursor alone first goes on depositing at 575 °C in rev-vdW-DF2. Only bare C atoms and chains become graphite, so any other fragments can jam the face, and delay that by over 100 K.", "rev-vdW-DF2": 0.0, "r²SCAN+rVV10": 0.0, "optB88-vdW": 0.0, "RPBE": 0.0}, {"member": "SiH2I2", "note": "The precursor's carbon has no sink in the model's main runs, so any that stays shuts the face, and limits the growth by assumption. A lack of deposition by the precursor alone, or a window's upper end, is therefore no sign that it's stable. In the other limit, if its carbon can also become graphite with no barrier, which may be too easy, the precursor alone first goes on depositing at 575 °C in rev-vdW-DF2. Only bare C atoms and chains become graphite, so any other fragments can jam the face, and delay that by over 100 K.", "rev-vdW-DF2": 0.0, "r²SCAN+rVV10": 0.0, "optB88-vdW": 0.0, "RPBE": 0.0}, {"member": "SiH3CH3", "note": "The precursor's carbon has no sink in the model's main runs, so any that stays shuts the face, and limits the growth by assumption. A lack of deposition by the precursor alone, or a window's upper end, is therefore no sign that it's stable. In the other limit, if its carbon can also become graphite with no barrier, which may be too easy, the precursor alone first goes on depositing at 575 °C in rev-vdW-DF2. Only bare C atoms and chains become graphite, so any other fragments can jam the face, and delay that by over 100 K.", "rev-vdW-DF2": 0.0, "r²SCAN+rVV10": 0.0, "optB88-vdW": 0.0, "RPBE": 0.0}, {"member": "SiH3Cl", "note": "The precursor's carbon has no sink in the model's main runs, so any that stays shuts the face, and limits the growth by assumption. A lack of deposition by the precursor alone, or a window's upper end, is therefore no sign that it's stable. In the other limit, if its carbon can also become graphite with no barrier, which may be too easy, the precursor alone first goes on depositing at 575 °C in rev-vdW-DF2. Only bare C atoms and chains become graphite, so any other fragments can jam the face, and delay that by over 100 K.", "rev-vdW-DF2": 0.0, "r²SCAN+rVV10": 0.0, "optB88-vdW": 0.0, "RPBE": 0.0}, {"member": "SiH3N(CH3)2", "note": "The precursor's carbon has no sink in the model's main runs, so any that stays shuts the face, and limits the growth by assumption. A lack of deposition by the precursor alone, or a window's upper end, is therefore no sign that it's stable. In the other limit, if its carbon can also become graphite with no barrier, which may be too easy, the precursor alone first goes on depositing at 575 °C in rev-vdW-DF2. Only bare C atoms and chains become graphite, so any other fragments can jam the face, and delay that by over 100 K.", "rev-vdW-DF2": 0.0, "r²SCAN+rVV10": 0.0, "optB88-vdW": 0.0, "RPBE": 0.0}, {"member": "SiH4", "note": "The precursor's carbon has no sink in the model's main runs, so any that stays shuts the face, and limits the growth by assumption. A lack of deposition by the precursor alone, or a window's upper end, is therefore no sign that it's stable. In the other limit, if its carbon can also become graphite with no barrier, which may be too easy, the precursor alone first goes on depositing at 575 °C in rev-vdW-DF2. Only bare C atoms and chains become graphite, so any other fragments can jam the face, and delay that by over 100 K.", "rev-vdW-DF2": 0.0, "r²SCAN+rVV10": 0.0, "optB88-vdW": 0.0, "RPBE": 0.0}, {"member": "SiH4 and then H2", "note": "The precursor's carbon has no sink in the model's main runs, so any that stays shuts the face, and limits the growth by assumption. A lack of deposition by the precursor alone, or a window's upper end, is therefore no sign that it's stable. In the other limit, if its carbon can also become graphite with no barrier, which may be too easy, the precursor alone first goes on depositing at 575 °C in rev-vdW-DF2. Only bare C atoms and chains become graphite, so any other fragments can jam the face, and delay that by over 100 K.", "rev-vdW-DF2": 0.0, "r²SCAN+rVV10": 0.0, "optB88-vdW": 0.0, "RPBE": 0.0}, {"member": "SiHCl3 and then H2", "note": "At 575 to 600 °C in rev-vdW-DF2; 500 °C in optB88-vdW the deposit's ratio of Si to Hf is over an eighth off 1, so some or all of it is another silicide or the metal, though it counts as HfSi. The precursor's carbon has no sink in the model's main runs, so any that stays shuts the face, and limits the growth by assumption. A lack of deposition by the precursor alone, or a window's upper end, is therefore no sign that it's stable. In the other limit, if its carbon can also become graphite with no barrier, which may be too easy, the precursor alone first goes on depositing at 575 °C in rev-vdW-DF2. Only bare C atoms and chains become graphite, so any other fragments can jam the face, and delay that by over 100 K. ", "rev-vdW-DF2": 0.0, "r²SCAN+rVV10": 0.0, "optB88-vdW": 0.0, "RPBE": 0.0}], "agreement": {"margin": 25.0, "all methods but RPBE": {"on_each_member's_sign": {"agree": 0, "disagree": 0, "too_close_to_tell": 12}, "on_each_pair's_order": {"agree": 0, "disagree": 0, "too_close_to_tell": 66}}, "all methods": {"on_each_member's_sign": {"agree": 0, "disagree": 0, "too_close_to_tell": 12}, "on_each_pair's_order": {"agree": 0, "disagree": 0, "too_close_to_tell": 66}}, "r²SCAN+rVV10 against rev-vdW-DF2": {"on_each_member's_sign": {"agree": 0, "disagree": 0, "too_close_to_tell": 12}, "on_each_pair's_order": {"agree": 0, "disagree": 0, "too_close_to_tell": 66}, "mean_difference": 0.0, "mean_absolute_difference_as_percent_of_the_mean_size": null, "mean_absolute_difference_in_changes_between_members_as_percent_of_their_mean_size": null}, "optB88-vdW against rev-vdW-DF2": {"on_each_member's_sign": {"agree": 0, "disagree": 0, "too_close_to_tell": 12}, "on_each_pair's_order": {"agree": 0, "disagree": 0, "too_close_to_tell": 66}, "mean_difference": 0.0, "mean_absolute_difference_as_percent_of_the_mean_size": null, "mean_absolute_difference_in_changes_between_members_as_percent_of_their_mean_size": null}, "RPBE against rev-vdW-DF2": {"on_each_member's_sign": {"agree": 0, "disagree": 0, "too_close_to_tell": 12}, "on_each_pair's_order": {"agree": 0, "disagree": 0, "too_close_to_tell": 66}, "mean_difference": 0.0, "mean_absolute_difference_as_percent_of_the_mean_size": null, "mean_absolute_difference_in_changes_between_members_as_percent_of_their_mean_size": null}}}]}